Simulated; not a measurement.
{"series": "Wet etching by OH⁻, with 3 further water molecules: Si–CH₃, with OH or CH₃ on the centre", "what_changes": "the number of CH₃ groups on the centre", "about": "These values are gathered from the members' own records, and the series may have further members that aren't given here. A pair of members is compared in the methods that have both. The methods disagree on it if two put it in opposite orders, each by more than any stated margin, and it's otherwise too close to tell if one is within that margin. Signs are counted likewise. A percentage is null where the mean size is within the margin. Agreement between methods doesn't show that they're right.", "quantities": [{"quantity": "the free-energy barrier at 25 °C, in kJ/mol, as the largest rise from the separate reactants, their complex or an intermediate", "methods_and_checks": ["Each cluster is a free molecule, whose name gives the bond that breaks after a dash, or as atoms 1 and 2 of its SMILES, and one step's rate isn't a film's etch rate. The functionals' values are def2-TZVPD single points by PySCF 2.15.1, in SMD water unless another continuum is named, on B3LYP-D4's structures, which a learned potential proposed, and with B3LYP-D4's vibrations. Any CCSD(T) is Psi4 1.11's DLPNO, with MP2's correction to the basis limit and ωB97M-V's solvation. The separate reactants are the cluster alone, and the etchant with its waters, each at 1 mol/L but for water, which is pure. Every method's barrier is along the path whose top is the lowest found by ωB97M-V, though it may start from a minimum beside that path, and every method's highest free energy is on that same path, which needn't be the lowest by the other methods. These calculations missed their check against measurements. ωB97M-V's barriers are 13 kJ/mol (17%) off on average for molecules in water, and order 49 of 53 clearly different pairs rightly, but its differences are about as far off as the measured ones are large. Against films' etch rates it's 27 kJ/mol (30%) off for Si, Ge and their compounds, and 44 (54%) too low for metals' oxides. It orders only 24 of 35 clear pairs of films rightly, and wrongly makes nitride faster than silica in dilute HF, and Ge slower than Si in H₂O₂.", "Water's own path also runs in such a bath, so a barrier above water's doesn't mean that this etchant slows the step."], "members": [{"member": "Si(OH)₃–CH₃", "note": "Associative.", "ωB97M-V": 123.7, "PBE0-D3(BJ)": 127.6, "r²SCAN-D4": 128.5, "LC-ωPBE-D3(BJ)": 142.1, "CCSD(T)": 124.9, "ωB97M-V in C-PCM": 117.6}, {"member": "Si(CH₃)(OH)₂–CH₃", "note": "Associative. Its record lists a doubt.", "ωB97M-V": 132.8, "PBE0-D3(BJ)": 140.0, "r²SCAN-D4": 136.9, "LC-ωPBE-D3(BJ)": 151.5, "CCSD(T)": 136.7, "ωB97M-V in C-PCM": 128.0}, {"member": "Si(CH₃)₂(OH)–CH₃", "note": "Direct. Its record lists a doubt.", "ωB97M-V": 145.1, "PBE0-D3(BJ)": 155.4, "r²SCAN-D4": 147.8, "LC-ωPBE-D3(BJ)": 161.8, "CCSD(T)": 145.5, "ωB97M-V in C-PCM": 147.9}, {"member": "Si(CH₃)₃–CH₃", "note": "Direct. Its record lists a doubt.", "ωB97M-V": 171.1, "PBE0-D3(BJ)": 182.9, "r²SCAN-D4": 172.6, "LC-ωPBE-D3(BJ)": 191.2, "CCSD(T)": 176.3, "ωB97M-V in C-PCM": 172.7}], "agreement": {"margin": 4.0, "all methods": {"on_each_member's_sign": {"agree": 4, "disagree": 0}, "on_each_pair's_order": {"agree": 6, "disagree": 0}}, "PBE0-D3(BJ) against ωB97M-V": {"on_each_member's_sign": {"agree": 4, "disagree": 0}, "on_each_pair's_order": {"agree": 6, "disagree": 0}, "mean_difference": 8.3, "mean_absolute_difference_as_percent_of_the_mean_size": 5.8, "mean_absolute_difference_in_changes_between_members_as_percent_of_their_mean_size": 17.3}, "r²SCAN-D4 against ωB97M-V": {"on_each_member's_sign": {"agree": 4, "disagree": 0}, "on_each_pair's_order": {"agree": 6, "disagree": 0}, "mean_difference": 3.28, "mean_absolute_difference_as_percent_of_the_mean_size": 2.3, "mean_absolute_difference_in_changes_between_members_as_percent_of_their_mean_size": 7.3}, "LC-ωPBE-D3(BJ) against ωB97M-V": {"on_each_member's_sign": {"agree": 4, "disagree": 0}, "on_each_pair's_order": {"agree": 6, "disagree": 0}, "mean_difference": 18.5, "mean_absolute_difference_as_percent_of_the_mean_size": 12.9, "mean_absolute_difference_in_changes_between_members_as_percent_of_their_mean_size": 6.8}, "CCSD(T) against ωB97M-V": {"on_each_member's_sign": {"agree": 4, "disagree": 0}, "on_each_pair's_order": {"agree": 6, "disagree": 0}, "mean_difference": 2.68, "mean_absolute_difference_as_percent_of_the_mean_size": 1.9, "mean_absolute_difference_in_changes_between_members_as_percent_of_their_mean_size": 11.1}, "ωB97M-V in C-PCM against ωB97M-V": {"on_each_member's_sign": {"agree": 4, "disagree": 0}, "on_each_pair's_order": {"agree": 6, "disagree": 0}, "mean_difference": -1.63, "mean_absolute_difference_as_percent_of_the_mean_size": 2.7, "mean_absolute_difference_in_changes_between_members_as_percent_of_their_mean_size": 21.4}}}, {"quantity": "the path's highest free energy above the separate reactants at 25 °C, in kJ/mol", "methods_and_checks": ["Each cluster is a free molecule, whose name gives the bond that breaks after a dash, or as atoms 1 and 2 of its SMILES, and one step's rate isn't a film's etch rate. The functionals' values are def2-TZVPD single points by PySCF 2.15.1, in SMD water unless another continuum is named, on B3LYP-D4's structures, which a learned potential proposed, and with B3LYP-D4's vibrations. Any CCSD(T) is Psi4 1.11's DLPNO, with MP2's correction to the basis limit and ωB97M-V's solvation. The separate reactants are the cluster alone, and the etchant with its waters, each at 1 mol/L but for water, which is pure. Every method's barrier is along the path whose top is the lowest found by ωB97M-V, though it may start from a minimum beside that path, and every method's highest free energy is on that same path, which needn't be the lowest by the other methods. These calculations missed their check against measurements. ωB97M-V's barriers are 13 kJ/mol (17%) off on average for molecules in water, and order 49 of 53 clearly different pairs rightly, but its differences are about as far off as the measured ones are large. Against films' etch rates it's 27 kJ/mol (30%) off for Si, Ge and their compounds, and 44 (54%) too low for metals' oxides. It orders only 24 of 35 clear pairs of films rightly, and wrongly makes nitride faster than silica in dilute HF, and Ge slower than Si in H₂O₂.", "Water's own path also runs in such a bath, so a barrier above water's doesn't mean that this etchant slows the step."], "members": [{"member": "Si(OH)₃–CH₃", "ωB97M-V": 123.7, "PBE0-D3(BJ)": 127.6, "r²SCAN-D4": 122.9, "LC-ωPBE-D3(BJ)": 142.1, "CCSD(T)": 124.9, "ωB97M-V in C-PCM": 113.8}, {"member": "Si(CH₃)(OH)₂–CH₃", "ωB97M-V": 132.7, "PBE0-D3(BJ)": 137.6, "r²SCAN-D4": 131.8, "LC-ωPBE-D3(BJ)": 151.5, "CCSD(T)": 134.2, "ωB97M-V in C-PCM": 124.1}, {"member": "Si(CH₃)₂(OH)–CH₃", "ωB97M-V": 145.1, "PBE0-D3(BJ)": 155.4, "r²SCAN-D4": 147.8, "LC-ωPBE-D3(BJ)": 161.8, "CCSD(T)": 145.5, "ωB97M-V in C-PCM": 147.9}, {"member": "Si(CH₃)₃–CH₃", "ωB97M-V": 171.1, "PBE0-D3(BJ)": 182.9, "r²SCAN-D4": 172.6, "LC-ωPBE-D3(BJ)": 191.2, "CCSD(T)": 176.3, "ωB97M-V in C-PCM": 172.7}], "agreement": {"margin": 4.0, "all methods": {"on_each_member's_sign": {"agree": 4, "disagree": 0}, "on_each_pair's_order": {"agree": 6, "disagree": 0}}, "PBE0-D3(BJ) against ωB97M-V": {"on_each_member's_sign": {"agree": 4, "disagree": 0}, "on_each_pair's_order": {"agree": 6, "disagree": 0}, "mean_difference": 7.73, "mean_absolute_difference_as_percent_of_the_mean_size": 5.4, "mean_absolute_difference_in_changes_between_members_as_percent_of_their_mean_size": 18.8}, "r²SCAN-D4 against ωB97M-V": {"on_each_member's_sign": {"agree": 4, "disagree": 0}, "on_each_pair's_order": {"agree": 6, "disagree": 0}, "mean_difference": 0.625, "mean_absolute_difference_as_percent_of_the_mean_size": 1.0, "mean_absolute_difference_in_changes_between_members_as_percent_of_their_mean_size": 8.5}, "LC-ωPBE-D3(BJ) against ωB97M-V": {"on_each_member's_sign": {"agree": 4, "disagree": 0}, "on_each_pair's_order": {"agree": 6, "disagree": 0}, "mean_difference": 18.5, "mean_absolute_difference_as_percent_of_the_mean_size": 12.9, "mean_absolute_difference_in_changes_between_members_as_percent_of_their_mean_size": 6.9}, "CCSD(T) against ωB97M-V": {"on_each_member's_sign": {"agree": 4, "disagree": 0}, "on_each_pair's_order": {"agree": 6, "disagree": 0}, "mean_difference": 2.08, "mean_absolute_difference_as_percent_of_the_mean_size": 1.4, "mean_absolute_difference_in_changes_between_members_as_percent_of_their_mean_size": 9.5}, "ωB97M-V in C-PCM against ωB97M-V": {"on_each_member's_sign": {"agree": 4, "disagree": 0}, "on_each_pair's_order": {"agree": 6, "disagree": 0}, "mean_difference": -3.52, "mean_absolute_difference_as_percent_of_the_mean_size": 4.0, "mean_absolute_difference_in_changes_between_members_as_percent_of_their_mean_size": 31.2}}}]}